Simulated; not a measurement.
{"series": "Adsorption of N on the hydroxylated (100) faces of Si and Ge", "what_changes": "the share of Ge", "about": "These values are gathered from the members' own records, and the series may have further members that aren't given here. A pair of members is compared in the methods that have both. The methods disagree on it if two put it in opposite orders, each by more than any stated margin, and it's otherwise too close to tell if one is within that margin. Signs are counted likewise. A percentage is null where the mean size is within the margin. Agreement between methods doesn't show that they're right.", "quantities": [{"quantity": "adsorption energy, in eV", "methods_and_checks": ["Plane-wave PAW DFT, with one adsorbate in a periodic slab's cell. A learned potential proposed the poses, r²SCAN+rVV10 relaxed the best, and the other functionals took its lowest structure, which they relaxed again on metals and left as it was elsewhere, so another form may be lower in them. Each value is for the lowest structure found in which the adsorbate stays whole, counted from the clean slab and the free adsorbate, and is negative for binding. A member that reacted in every start, or in effect in its lowest structure, is missing. Reactions weren't searched for and no barrier was calculated, so a member with no remark on a lower product may be only metastable too. Members can also differ in their cell, as each one's coverage shows, and unlike surfaces in their slab's thickness and in how fully they're ended."], "members": [{"member": "Si(100)-(2×1), with one OH and one H on each dimer, and every OH on the same side of the row", "note": "0.8 per nm²; N bonded to the surface's Si at 1.66 Å, with 1 Si–Si bond of the slab opened, reaching below the outermost atoms; counted from a metastable form of the clean slab; its class is unchecked against measurements; its own record has a doubt", "r²SCAN+rVV10": -4.95, "rev-vdW-DF2": -5.23, "RPBE-D3": -4.92, "HSE06-D3": -4.77}, {"member": "Si₀.₅Ge₀.₅(100), with OH on each dimer's Si and H on its Ge, on alternate sides of the row", "note": "0.8 per nm²; N bonded to the surface's Si at 1.66 Å, with 1 Si–Si bond of the slab opened, reaching below the outermost atoms; its class is unchecked against measurements; its own record has a doubt", "r²SCAN+rVV10": -4.6, "rev-vdW-DF2": -4.88, "RPBE-D3": -4.57, "HSE06-D3": -4.45}, {"member": "Ge(100)-(2×1), with one OH and one H on each dimer, and every OH on the same side of the row", "note": "0.8 per nm²; N bonded to the surface's Ge at 1.80 Å, with 1 Ge–Ge bond of the slab opened, reaching below the outermost atoms; the search also met a lower product of a reaction, at -3.88 eV in r²SCAN+rVV10; its class is unchecked against measurements; its own record has a doubt", "r²SCAN+rVV10": -3.48, "rev-vdW-DF2": -3.8, "RPBE-D3": -3.61, "HSE06-D3": -3.38}], "agreement": {"margin": 0.05, "all methods": {"on_each_member's_sign": {"agree": 3, "disagree": 0}, "on_each_pair's_order": {"agree": 3, "disagree": 0}}, "rev-vdW-DF2 against r²SCAN+rVV10": {"on_each_member's_sign": {"agree": 3, "disagree": 0}, "on_each_pair's_order": {"agree": 3, "disagree": 0}, "mean_difference": -0.293, "mean_absolute_difference_as_percent_of_the_mean_size": 6.8, "mean_absolute_difference_in_changes_between_members_as_percent_of_their_mean_size": 2.7}, "RPBE-D3 against r²SCAN+rVV10": {"on_each_member's_sign": {"agree": 3, "disagree": 0}, "on_each_pair's_order": {"agree": 3, "disagree": 0}, "mean_difference": -0.0233, "mean_absolute_difference_as_percent_of_the_mean_size": 1.5, "mean_absolute_difference_in_changes_between_members_as_percent_of_their_mean_size": 10.9}, "HSE06-D3 against r²SCAN+rVV10": {"on_each_member's_sign": {"agree": 3, "disagree": 0}, "on_each_pair's_order": {"agree": 3, "disagree": 0}, "mean_difference": 0.143, "mean_absolute_difference_as_percent_of_the_mean_size": 3.3, "mean_absolute_difference_in_changes_between_members_as_percent_of_their_mean_size": 5.4}}}]}